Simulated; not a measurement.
{"property": "ideal tensile strength", "host": "Ru", "host_structure": "hcp", "load": "tension along [0 0 0 1]", "guest": "Cd on 1 of 16 Ru sites", "cell": "Ru15Cd", "series": ["The ideal strength of hcp Ru in tension along [0 0 0 1], with a guest on 1 of 16 Ru sites", "The ideal strength of hcp Ru in tension along [0 0 0 1], by its share of Cd on Ru sites"], "definition": "The crystal is stretched along [0 0 0 1], which is z, with its atoms and the other five stresses relaxed. The x axis is along [2 -1 -1 0]. The guests form an ordered, neutral superlattice, whether or not so much would dissolve. Its planes of guests can set the peak, so a random solution's strength may be quite different. The ideal strength is the first peak of the true stress against the engineering strain, along a path that keeps the cell's periodicity and the symmetry that the load leaves. It is an upper bound for a crystal with no defects, and real ones usually fail far below it.", "method": "r²SCAN, PBEsol and RPBE each relaxed the crystal and followed its own path, in VASP 6.6.1 (a patched build), in a cell of 16 atoms with 486 k-points and Methfessel–Paxton smearing of 0.2 eV. All values are from plane waves to 600 eV and the PAW datasets Ru_sv_GW and Cd_GW. Stresses were corrected for the basis's Pulay stress. An optimiser of ours relaxed whatever the load's symmetry leaves free, until what was left should change the stress by about 1% or 0.02 GPa, though a point, even the peak, can be some 6% high where the crystal is about to give way. The highest point was then nudged, within that symmetry, and relaxed again more tightly. A fall of under 2% or 0.12 GPa isn't counted as a peak. The peak is the highest calculated point, so its strain can be off by half a step, and its stress can be about 2% low. The runs had no spin. With no load, the cell was also relaxed from a shake, which found nothing over 0.015 eV lower. The pure host that it's compared with was followed in the same supercell, with only the symmetry of the guest's site, so that it too can give way by a soft phonon that those allow. The pure host's path, on its own usual k-mesh, was tested near its highest stress, and further back if it was unstable there. The test took the phonons by finite displacements (Phonopy), at the 18 wavevectors of a supercell of 36 atoms with 216 k-points, and long waves in every direction from the elastic constants under that stress. It misses instabilities at other wavevectors, and any that has healed by that strain. Wavevectors are in the conventional cell's reciprocal vectors. There is no spin–orbit coupling, zero-point motion or temperature.", "known_errors": "Values of this sort haven't been checked against measurements. In a sample of cases, a finer k-mesh with less smearing moved most peaks by under 1%, but several metals' by up to 7%. Where a curve pauses, the mesh can also decide whether that pause counts as the first peak, and so change the value severalfold. Single points in a second code, our DFT code, on the same structures gave most peak stresses within 2%, and all over 1 GPa within 6%. A metal's first slope is less certain than its peak. In tests of a metal with a guest, the finer mesh moved changes from the pure host of under 20% by up to 2 percentage points, so a smaller change means little.", "doubts": ["Some of these results are doubtful; see the notes after them."], "peak_stress_GPa": {"r2SCAN": 30.0, "PBEsol": 32.9, "RPBE": 26.8}, "agreement": "The methods span 6.1 GPa, or 20% of their mean size.", "strain_at_the_peak_percent": {"r2SCAN": 15.0, "PBEsol": 15.0, "RPBE": 15.0}, "how_the_path_ends": {"r2SCAN, PBEsol and RPBE": "The stress passes through a smooth peak."}, "earlier_instability": "Whether a distortion that the path forbids sets in earlier wasn't tested. In r²SCAN, in the pure host, the path becomes unstable at about 7.2% strain and 34.7 GPa, which is 65% of its highest stress of 53.2 in its own cell, by a soft phonon at q = (0, 0.333, 0). So the guest's cell may not reach its peak either.", "pure_host_peak_stress_on_the_same_k_points_GPa": {"r2SCAN": 45.5, "PBEsol": 47.7, "RPBE": 39.8}, "change_from_the_pure_host_percent": {"r2SCAN": -34.1, "PBEsol": -30.9, "RPBE": -32.6}, "agreement_on_the_change": "The methods agree on the sign. They span 3.2 percentage points, or 10% of their mean size.", "unstrained_crystal": {"space_group": "P-6m2 (187)", "conventional_cell_to_which_the_indices_refer_as_a_mean_over_the_supercell": {"r2SCAN": {"a_ang": 2.721, "c_ang": 4.307, "gamma": 120.0}, "PBEsol": {"a_ang": 2.708, "c_ang": 4.291, "gamma": 120.0}, "RPBE": {"a_ang": 2.754, "c_ang": 4.361, "gamma": 120.0}}, "volume_that_the_guest_adds_good_to_about_1_r2SCAN_ang3": 5.1, "structure_r2SCAN": {"cell_ang": [[5.443, 0.0, 0.0], [-2.721, 4.713, 0.0], [0.0, 0.0, 8.613]], "atoms_ang": ["Ru 1.378 0.775 3.306", "Ru 0.000 1.571 5.383", "Ru 1.378 0.775 7.461", "Ru -1.364 3.926 1.077", "Ru 0.000 3.163 3.306", "Ru -1.380 3.916 5.383", "Ru 0.000 3.163 7.461", "Ru 2.721 1.575 1.077", "Ru 4.064 0.775 3.306", "Ru 2.721 1.594 5.383", "Ru 4.064 0.775 7.461", "Ru 1.364 3.926 1.077", "Ru 2.721 3.142 3.221", "Ru 1.380 3.916 5.383", "Ru 2.721 3.142 7.546", "Cd 0.000 1.571 1.077"]}}, "path_r2SCAN": {"columns": ["strain_percent", "stress_GPa", "energy_meV_per_atom", "volume_change_percent", "strain_along_x_percent", "strain_along_y_percent", "the_Ru–Ru_bond_that_stretches_most_ang"], "rows": ["0.0 | -0.02 | 0.0 | 0.0 | 0.0 | 0.0 | 2.659", "1.0 | 4.64 | 1.9 | 0.5 | -0.2 | -0.2 | 2.676", "2.5 | 11.1 | 12.0 | 1.3 | -0.6 | -0.6 | 2.703", "5.0 | 20.1 | 45.1 | 2.8 | -1.1 | -1.1 | 2.754", "7.5 | 26.1 | 94.1 | 4.2 | -1.5 | -1.5 | 2.838", "10.0 | 28.7 | 151.5 | 5.7 | -2.0 | -2.0 | 2.951", "12.5 | 29.8 | 211.6 | 7.1 | -2.4 | -2.4 | 3.053", "15.0 | 30.0 | 272.5 | 8.6 | -2.8 | -2.8 | 3.139", "17.5 | 29.3 | 332.9 | 10.1 | -3.2 | -3.2 | 3.222"]}, "path_PBEsol_strain_percent_and_stress_GPa": "0.0 0.0; 1.0 4.86; 2.5 11.6; 5.0 21.1; 7.5 27.9; 10.0 31.3; 12.5 32.5; 15.0 32.9; 17.5 32.4; 20.0 30.7", "path_RPBE_strain_percent_and_stress_GPa": "0.0 0.01; 1.0 4.11; 2.5 9.75; 5.0 17.7; 7.5 23.1; 10.0 25.6; 12.5 26.7; 15.0 26.8; 17.5 26.3", "at_the_highest_stress_r2SCAN": {"space_group": "P-6m2 (187)", "stresses_xx_yy_zz_yz_xz_xy_GPa_tension_positive": [-0.03, -0.03, 30.0, 0.0, 0.0, 0.0], "bonds_in_the_cell_with_their_lengths_unstrained_and_here_ang": ["6 Ru–Ru: 2.66 to 3.14", "12 Ru–Ru: 2.72 to 3.16", "6 Ru–Cd: 2.74 to 3.17", "12 Ru–Ru: 2.61 to 2.67", "6 Ru–Ru: 2.62 to 2.66", "6 Ru–Ru: 2.66 to 2.68", "12 Ru–Ru: 2.72 to 2.71", "5 more sets", "6 Ru–Ru: 2.76 to 2.65", "3 Ru–Ru: 2.73 to 2.60", "3 Ru–Ru: 2.68 to 2.55"], "structure": {"cell_ang": [[5.289, 0.0, 0.0], [-2.645, 4.581, 0.0], [0.0, 0.0, 9.905]], "atoms_ang": ["Ru 1.323 0.763 4.018", "Ru 0.000 1.527 6.191", "Ru 1.323 0.763 8.364", "Ru -1.298 3.832 1.238", "Ru 0.000 3.055 4.018", "Ru -1.367 3.791 6.191", "Ru 0.000 3.055 8.364", "Ru 2.645 1.498 1.238", "Ru 3.967 0.763 4.018", "Ru 2.645 1.579 6.191", "Ru 3.967 0.763 8.364", "Ru 1.298 3.832 1.238", "Ru 2.645 3.054 3.420", "Ru 1.367 3.791 6.191", "Ru 2.645 3.054 8.962", "Cd 0.000 1.527 1.238"]}}, "notes_on_the_results": {"doubts": ["At the highest stress, r²SCAN has a state with moments of up to 0.58 μB that is 4.8 meV an atom lower. On the same structure its stress is about 29.4 GPa, against 30.0 without spin."]}, "run_times": ["r²SCAN relaxation of the crystal, in VASP, 2 runs (2 atoms): 38 to 491 s each on 16 vCPUs (AMD EPYC).", "r²SCAN relaxations of the crystal with its guest, in VASP (16 atoms): 4,816 s on 32 vCPUs (AMD EPYC).", "r²SCAN relaxations along the path, in VASP, 11 runs (16 atoms): 1,295 to 2,604 s each on 32 vCPUs (AMD EPYC, Intel Xeon).", "r²SCAN relaxations along the path, in VASP (2 atoms): 994 s on 16 vCPUs (AMD EPYC).", "r²SCAN phonons and stiffness of the unstrained crystal, in VASP (36 atoms): 9,406 s on 32 vCPUs (AMD EPYC).", "r²SCAN phonons and stiffness of the strained crystal, in VASP, 4 runs (36 atoms): 5,567 to 13,178 s each on 32 vCPUs (AMD EPYC, Intel Xeon).", "r²SCAN relaxation of the crystal, in VASP (16 atoms): 401 s on 32 vCPUs (Intel Xeon).", "r²SCAN single point at the peak, and a trial of moments, in VASP (16 atoms): 1,286 s on 32 vCPUs (Intel Xeon).", "PBEsol relaxation of the crystal, in VASP, 2 runs (16 atoms): 425 to 632 s each on 32 vCPUs (AMD EPYC).", "PBEsol relaxations along the path, in VASP, 9 runs (16 atoms): 823 to 1,646 s each on 32 vCPUs (AMD EPYC).", "RPBE relaxation of the crystal, in VASP, 2 runs (16 atoms): 313 to 960 s each on 32 vCPUs (AMD EPYC).", "RPBE relaxations along the path, in VASP, 8 runs (16 atoms): 1,262 to 1,871 s each on 32 vCPUs (AMD EPYC, Intel Xeon)."]}